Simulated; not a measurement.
{"material": "Pm-3m SrTl(110) on Pnma CaSc₂O₄(001)", "family": "metals on semiconductors and insulators", "design": {"substrate": "CaSc2O4", "film": "SrTl", "fit": 1}, "method": "One abrupt interface between two stoichiometric slabs in vacuum, at 0 K, with the film strained to the substrate. Indices are on the axes of each space group's standard setting. Each crystal was relaxed beforehand in r²SCAN+rVV10 in VASP. The learned potential PET-MAD ranked its faces and endings, and with D3 chose the arrangement, and but for magnetic metals and some other magnets set the film's thinning and inner displacements and each slab's far face, which DFT holds as they are. r²SCAN+rVV10 in our DFT code (PAW, 480 eV, dipole correction) relaxed up to 6 Å on each side of the interface, and the same atoms of each slab alone, for up to three pairs of endings. The values are those of the pair with the highest work of separation less the cost of its two cuts, which is the potential's less what the bare slabs gain in DFT. Band edges are those of the unstrained bulk crystals in HSE06, plus any spin–orbit shift from r²SCAN in VASP, lined up by the atoms' potentials in each slab's middle, and followed to the interface along any field there.", "check_against_measurements": {"summary": "The barriers were compared with published measurements on 249 pairs, whatever face was measured and with a pair's two barriers related by its measured gap, and were 0.45 eV off for electrons and 0.53 for holes (root mean square), with the largest misses on wide gaps. Their differences between two substrates under one metal beat predicting none, though for electrons only narrowly without the gaps of over 5 eV, but those between two metals on one substrate didn't: they were 0.44 eV off against 0.38, though 70% of those measured at 0.2 eV or more had the right sign. The works were compared with those of 62 pairs, mostly from liquid drops on ceramics or glass and then raised by 28% (the median by which the solid metals' calculated surface energies exceed their liquids' measured surface tensions), and were 0.76 J/m² too high on average, most of all on nitrides, SiC and diamond, and their differences were worse than predicting none (1.04 against 0.54 J/m²). The dipole is unchecked. Where two metals' barriers were calculated to differ by 0.65 eV or more, the measured difference was typically a third of that, so a ranking of metals is the calculation's, and may not hold in real contacts. The 25 electron barriers that were calculated at 0.6 eV or less, with 1.5 eV or more for holes, were 0.5 eV too low on average. About a fifth of the library was added after this comparison: most of its magnets, ordered alloys and semimetals, every crystal of over 24 atoms, and those with Pr, Nd or a noble gas. Eleven electron barriers with those metals, seven of them Cr's, were then 0.77 eV off, or 0.43 without Cr on BN, which was 2.2 eV too low. Three more were stopped unfinished.", "properties": {"electron barrier": {"bar": "missed, with an error in a change of substrate of 0.63 eV, against a bar of 0.40 and 1.31 for predicting no change", "least_change_taken_as_resolved": "0.65 eV"}, "hole barrier": {"bar": "missed, with an error in a change of substrate of 0.80 eV, against a bar of 0.40 and 1.71 for predicting no change", "least_change_taken_as_resolved": "0.8 eV"}}, "failed": {"a barrier's change between two metals on one substrate": "an error of 0.44 eV, against a bar of 0.40 and 0.38 for predicting no change", "work of separation": "an error in a change of 1.04 J/m², against a bar of 0.45 and 0.54 for predicting no change"}}, "known_limit": "Against measurements of liquid metals on crystals with a gap, this method's works of separation did worse than predicting no change. They are those of ideal, clean faces, and can be many times the measured ones, above all on diamond, SiC and nitrides.", "warnings": ["Only those faces of CaSc₂O₄ that have small cells were tried, so it may have one of lower energy.", "Nothing tests how far the two crystals would react in time, or whether this interface could be grown. Other faces, endings or oxygen contents can give very different values."], "substrate": {"formula": "CaSc2O4", "space_group": "Pnma", "lattice_lengths_A": [9.422, 3.139, 11.103], "face": "(001)", "cells_in_the_ending": 1, "outer_planes_before_relaxing": "O, CaO at 0.6 Å, Sc₂ at 1.2 Å, O at 1.6 Å", "on_the_relaxed_bare_face": "each element's outermost atom lies at a depth of 0.0 Å for O, 0.8 Å for Ca and 0.9 Å for Sc", "hse06_gap_eV": 5.2, "r2scan_rvv10_gap_without_spin_orbit_coupling_eV": 3.99, "spin_orbit_coupling_included": false, "bare_ionisation_energy_eV": 6.77, "bare_electron_affinity_eV": 1.58}, "film": {"formula": "SrTl", "space_group": "Pm-3m", "lattice_lengths_A": [4.033, 4.033, 4.033], "face": "(110)", "cells_in_the_ending": 1, "outer_planes_before_relaxing": "SrTl, SrTl at 2.9 Å", "on_the_relaxed_bare_face": "each element's outermost atom lies at a depth of 0.0 Å for Sr and 0.3 Å for Tl", "note": "The lattice lengths are the unstrained crystal's, and the bare levels the strained film's.", "bare_work_function_eV": 3.12}, "fit": "4 cells of SrTl(110) on 3 of CaSc₂O₄(001), with [1-1-2] along [010], in 88.7 Å² and 208 atoms; the film is strained by +1.2% and −4.7% in the plane and +1.2% along its normal", "values": {"electron_barrier_eV": 1.11, "hole_barrier_eV": 4.08, "work_of_separation_J_per_m2": 1.0, "shortest_distance_across_A": 2.54, "interface_dipole_eV": 0.43}, "standard_errors": {}, "definitions": {"electron_barrier_eV": "The substrate's conduction edge less the Fermi level.", "hole_barrier_eV": "The Fermi level less the substrate's valence edge.", "work_of_separation_J_per_m2": "The energy to part the interface into two relaxed slabs, with the film still strained.", "shortest_distance_across_A": "The shortest distance between an atom of the substrate and one of the film.", "interface_dipole_eV": "How far joining raises the film's levels against the substrate's, from where a common vacuum level puts them."}, "search": ["the learned potential PET-MAD, with D3's dispersion, relaxed 32 placings, and has a work of separation of 1.10 J/m² for this one", "CaSc₂O₄ ends, before relaxing and in one cell of its face, in O, CaO at 0.6 Å, Sc₂ at 1.2 Å, O at 1.6 Å", "SrTl ends, before relaxing and in one cell of its face, in SrTl, SrTl at 2.9 Å"], "other_endings": [], "bonding": "shortest distance across 2.54 Å (Sr–O, the film's atom first); contacts within 1.17 times their covalent radii and 0.7 Å of both atoms' shortest: Sr–O 6.8 per nm² at 2.54–2.77 Å, Sr–Sc 1.1 per nm² at 3.08 Å, Tl–Ca 3.4 per nm² at 3.47–3.70 Å, Sr–Ca 2.3 per nm² at 3.87–3.93 Å", "structure": {"cell_A": [[-9.418, 0.0, 0.0], [-3.139, -9.422, 0.0], [0.0, 0.0, 50.4]], "symbols": "O O Ca Sc Sc O O O O Sc Sc Ca O O O O Ca Sc Sc O O O O Sc Sc Ca O O O O Ca Sc Sc O O O O Sc Sc Ca O O O O Ca Sc Sc O O O O Sc Sc Ca O O O O Ca Sc Sc O O O O Sc Sc Ca O O O O Ca Sc Sc O O O O Sc Sc Ca O O O O Ca Sc Sc O O O O Sc Sc Ca O O O O Ca Sc Sc O O O O Sc Sc Ca O O O O Ca Sc Sc O O O O Sc Sc Ca O O O O Ca Sc Sc O O O O Sc Sc Ca O O O O Ca Sc Sc O O O O Sc Sc Ca O O O O Ca Sc Sc O O O O Sc Sc Ca O O Sr Tl Sr Tl Sr Tl Sr Tl Sr Tl Sr Tl Sr Tl Sr Tl Sr Tl Sr Tl Sr Tl Sr Tl Sr Tl Sr Tl Sr Tl Sr Tl Sr Tl Sr Tl Sr Tl Sr Tl", "substrate_atoms": 168, "positions_from_the_learned_potential_A": [[-10.2, -9.2, 7.67], [-8.63, -2.66, 8.25], [-7.06, -7.11, 8.42], [-7.06, -3.79, 8.73], [-8.63, -0.6, 8.58], [-8.63, -5.37, 8.78], [-8.63, -8.08, 9.77], [-7.06, -1.08, 10.2], [-7.06, -3.96, 10.72], [-7.06, -8.67, 11.12], [-8.63, -5.38, 11.13], [-8.63, -2.23, 11.51], [-7.06, -6.61, 11.81], [-8.63, -9.18, 12.33], [-8.63, -4.51, 13.02], [-7.06, -1.96, 13.5], [-8.63, -7.01, 13.72], [-8.63, -0.67, 14.17], [-7.06, -3.96, 14.23], [-7.06, -8.67, 14.57], [-7.06, -5.88, 15.16], [-8.63, -3.54, 15.68], [-8.63, -0.75, 16.26], [-8.63, -5.46, 16.61], [-7.06, -8.75, 16.66], [-7.06, -2.41, 17.12], [-8.63, -7.46, 17.33], [-7.06, -4.91, 17.82], [-7.06, -0.2, 18.57], [-8.63, -2.75, 19.05], [-7.06, -7.12, 19.27], [-7.06, -4.04, 19.73], [-8.63, -0.75, 19.78], [-8.63, -5.47, 20.13], [-8.63, -8.25, 20.71], [-7.06, -1.17, 21.23], [-7.06, -3.96, 21.81], [-7.06, -8.67, 22.16], [-8.63, -5.38, 22.22], [-8.63, -2.3, 22.67], [-7.06, -6.67, 22.89], [-8.63, -9.23, 23.37], [-8.65, -4.49, 24.11], [-7.06, -1.92, 24.61], [-8.63, -7.0, 24.77], [-8.64, -0.66, 25.27], [-7.06, -3.94, 25.25], [-7.04, -8.67, 25.71], [-7.08, -5.82, 26.2], [-8.64, -3.46, 26.7], [-8.61, -0.67, 27.44], [-8.63, -5.39, 27.57], [-7.06, -8.58, 27.76], [-7.09, -2.37, 28.05], [-8.62, -7.37, 28.28], [-7.06, -4.72, 28.92], [-7.06, -9.2, 7.67], [-5.49, -2.66, 8.25], [-3.92, -7.11, 8.42], [-3.92, -3.79, 8.73], [-5.49, -0.6, 8.58], [-5.49, -5.37, 8.78], [-5.49, -8.08, 9.77], [-3.92, -1.08, 10.2], [-3.92, -3.96, 10.72], [-3.92, -8.67, 11.12], [-5.49, -5.38, 11.13], [-5.49, -2.23, 11.51], [-3.92, -6.61, 11.81], [-5.49, -9.18, 12.33], [-5.49, -4.51, 13.02], [-3.92, -1.96, 13.5], [-5.49, -7.01, 13.72], [-5.49, -0.67, 14.17], [-3.92, -3.96, 14.23], [-3.92, -8.67, 14.57], [-3.92, -5.88, 15.16], [-5.49, -3.54, 15.68], [-5.49, -0.75, 16.26], [-5.49, -5.46, 16.61], [-3.92, -8.75, 16.66], [-3.92, -2.41, 17.12], [-5.49, -7.46, 17.33], [-3.92, -4.91, 17.82], [-3.92, -0.2, 18.57], [-5.49, -2.75, 19.05], [-3.92, -7.12, 19.27], [-3.92, -4.04, 19.73], [-5.49, -0.75, 19.78], [-5.49, -5.47, 20.13], [-5.49, -8.25, 20.71], [-3.92, -1.17, 21.23], [-3.92, -3.96, 21.81], [-3.92, -8.67, 22.16], [-5.49, -5.38, 22.22], [-5.49, -2.3, 22.67], [-3.92, -6.67, 22.89], [-5.49, -9.23, 23.37], [-5.48, -4.5, 24.11], [-3.91, -1.93, 24.67], [-5.49, -6.98, 24.85], [-5.49, -0.65, 25.27], [-3.92, -3.98, 25.3], [-3.94, -8.67, 25.68], [-3.89, -5.84, 26.27], [-5.53, -3.47, 26.69], [-5.53, -0.65, 27.41], [-5.51, -5.4, 27.71], [-3.93, -8.62, 27.69], [-3.95, -2.4, 27.97], [-5.48, -7.42, 28.08], [-4.0, -4.58, 28.83], [-3.92, -9.2, 7.67], [-2.35, -2.66, 8.25], [-10.2, -7.11, 8.42], [-10.2, -3.79, 8.73], [-2.35, -0.6, 8.58], [-2.35, -5.37, 8.78], [-11.77, -8.08, 9.77], [-0.78, -1.08, 10.2], [-10.2, -3.96, 10.72], [-10.2, -8.67, 11.12], [-2.35, -5.38, 11.13], [-2.35, -2.23, 11.51], [-10.2, -6.61, 11.81], [-11.77, -9.18, 12.33], [-2.35, -4.51, 13.02], [-0.78, -1.96, 13.5], [-2.35, -7.01, 13.72], [-2.35, -0.67, 14.17], [-10.2, -3.96, 14.23], [-10.2, -8.67, 14.57], [-10.2, -5.88, 15.16], [-2.35, -3.54, 15.68], [-2.35, -0.75, 16.26], [-2.35, -5.46, 16.61], [-10.2, -8.75, 16.66], [-10.2, -2.41, 17.12], [-11.77, -7.46, 17.33], [-10.2, -4.91, 17.82], [-0.78, -0.2, 18.57], [-2.35, -2.75, 19.05], [-10.2, -7.12, 19.27], [-10.2, -4.04, 19.73], [-2.35, -0.75, 19.78], [-2.35, -5.47, 20.13], [-11.77, -8.25, 20.71], [-0.78, -1.17, 21.23], [-10.2, -3.96, 21.81], [-10.2, -8.67, 22.16], [-2.35, -5.38, 22.22], [-2.35, -2.3, 22.67], [-10.2, -6.67, 22.89], [-11.77, -9.23, 23.37], [-2.36, -4.5, 24.11], [-0.8, -1.93, 24.63], [-2.36, -6.97, 24.81], [-2.36, -0.64, 25.25], [-10.22, -3.95, 25.28], [-10.21, -8.63, 25.64], [-10.21, -5.86, 26.24], [-2.33, -3.5, 26.76], [-2.33, -0.71, 27.68], [-2.38, -5.4, 27.82], [-10.18, -8.56, 27.65], [-10.17, -2.5, 28.14], [-11.77, -7.48, 28.44], [-10.13, -4.82, 28.84], [-2.32, -1.07, 42.73], [-5.46, -6.96, 42.49], [-7.03, -8.13, 39.68], [-3.88, -9.31, 39.88], [-2.32, -1.07, 36.86], [-5.46, -6.95, 36.86], [-7.16, -8.23, 34.03], [-3.9, -9.21, 33.85], [-2.45, -0.96, 31.19], [-5.41, -7.15, 31.53], [-11.74, -8.14, 42.73], [-2.32, -4.6, 42.49], [-3.89, -5.78, 39.68], [-10.16, -6.95, 39.88], [-11.74, -8.13, 36.86], [-2.32, -4.6, 36.86], [-3.87, -5.75, 34.09], [-10.13, -6.75, 33.87], [-11.71, -7.94, 30.92], [-2.12, -4.37, 31.33], [-8.6, -5.78, 42.73], [-8.6, -2.25, 42.49], [-10.17, -3.42, 39.68], [-7.02, -4.6, 39.88], [-8.6, -5.78, 36.86], [-8.6, -2.24, 36.86], [-10.1, -3.3, 34.05], [-7.09, -4.76, 33.78], [-8.53, -5.96, 30.58], [-8.69, -1.97, 31.13], [-5.46, -3.43, 42.73], [-8.6, -9.31, 42.49], [-7.03, -1.07, 39.68], [-3.88, -2.24, 39.88], [-5.46, -3.42, 36.86], [-8.6, -9.31, 36.86], [-7.03, -1.05, 33.95], [-3.94, -2.31, 33.86], [-5.44, -3.97, 30.81], [-5.67, -0.56, 30.76]], "relaxed_positions_A": [[-10.2, -9.2, 7.67], [-8.63, -2.66, 8.25], [-7.06, -7.11, 8.42], [-7.06, -3.79, 8.73], [-8.63, -0.6, 8.58], [-8.63, -5.37, 8.78], [-8.63, -8.08, 9.77], [-7.06, -1.08, 10.2], [-7.06, -3.96, 10.72], [-7.06, -8.67, 11.12], [-8.63, -5.38, 11.13], [-8.63, -2.23, 11.51], [-7.06, -6.61, 11.81], [-8.63, -9.18, 12.33], [-8.63, -4.51, 13.02], [-7.06, -1.96, 13.5], [-8.63, -7.01, 13.72], [-8.63, -0.67, 14.17], [-7.06, -3.96, 14.23], [-7.06, -8.67, 14.57], [-7.06, -5.88, 15.16], [-8.63, -3.54, 15.68], [-8.63, -0.75, 16.26], [-8.63, -5.46, 16.61], [-7.06, -8.75, 16.66], [-7.06, -2.41, 17.12], [-8.63, -7.46, 17.33], [-7.06, -4.91, 17.82], [-7.06, -0.2, 18.57], [-8.63, -2.75, 19.05], [-7.06, -7.12, 19.27], [-7.06, -4.04, 19.73], [-8.63, -0.75, 19.78], [-8.63, -5.47, 20.13], [-8.63, -8.25, 20.71], [-7.06, -1.17, 21.23], [-7.06, -3.96, 21.81], [-7.06, -8.67, 22.16], [-8.63, -5.38, 22.22], [-8.63, -2.3, 22.67], [-7.06, -6.67, 22.89], [-8.63, -9.23, 23.37], [-8.65, -4.47, 24.07], [-7.06, -1.92, 24.58], [-8.63, -7.01, 24.8], [-8.63, -0.67, 25.28], [-7.06, -3.93, 25.25], [-7.06, -8.68, 25.7], [-7.08, -5.8, 26.15], [-8.63, -3.47, 26.69], [-8.61, -0.71, 27.42], [-8.63, -5.41, 27.56], [-7.07, -8.63, 27.77], [-7.09, -2.41, 28.1], [-8.62, -7.39, 28.21], [-7.06, -4.75, 28.88], [-7.06, -9.2, 7.67], [-5.49, -2.66, 8.25], [-3.92, -7.11, 8.42], [-3.92, -3.79, 8.73], [-5.49, -0.6, 8.58], [-5.49, -5.37, 8.78], [-5.49, -8.08, 9.77], [-3.92, -1.08, 10.2], [-3.92, -3.96, 10.72], [-3.92, -8.67, 11.12], [-5.49, -5.38, 11.13], [-5.49, -2.23, 11.51], [-3.92, -6.61, 11.81], [-5.49, -9.18, 12.33], [-5.49, -4.51, 13.02], [-3.92, -1.96, 13.5], [-5.49, -7.01, 13.72], [-5.49, -0.67, 14.17], [-3.92, -3.96, 14.23], [-3.92, -8.67, 14.57], [-3.92, -5.88, 15.16], [-5.49, -3.54, 15.68], [-5.49, -0.75, 16.26], [-5.49, -5.46, 16.61], [-3.92, -8.75, 16.66], [-3.92, -2.41, 17.12], [-5.49, -7.46, 17.33], [-3.92, -4.91, 17.82], [-3.92, -0.2, 18.57], [-5.49, -2.75, 19.05], [-3.92, -7.12, 19.27], [-3.92, -4.04, 19.73], [-5.49, -0.75, 19.78], [-5.49, -5.47, 20.13], [-5.49, -8.25, 20.71], [-3.92, -1.17, 21.23], [-3.92, -3.96, 21.81], [-3.92, -8.67, 22.16], [-5.49, -5.38, 22.22], [-5.49, -2.3, 22.67], [-3.92, -6.67, 22.89], [-5.49, -9.23, 23.37], [-5.48, -4.48, 24.08], [-3.91, -1.94, 24.65], [-5.49, -7.0, 24.89], [-5.49, -0.66, 25.28], [-3.92, -3.98, 25.29], [-3.91, -8.68, 25.68], [-3.88, -5.83, 26.23], [-5.52, -3.48, 26.68], [-5.53, -0.71, 27.38], [-5.51, -5.41, 27.7], [-3.94, -8.65, 27.7], [-3.94, -2.41, 27.97], [-5.5, -7.43, 27.93], [-4.01, -4.59, 28.8], [-3.92, -9.2, 7.67], [-2.35, -2.66, 8.25], [-10.2, -7.11, 8.42], [-10.2, -3.79, 8.73], [-2.35, -0.6, 8.58], [-2.35, -5.37, 8.78], [-11.77, -8.08, 9.77], [-0.78, -1.08, 10.2], [-10.2, -3.96, 10.72], [-10.2, -8.67, 11.12], [-2.35, -5.38, 11.13], [-2.35, -2.23, 11.51], [-10.2, -6.61, 11.81], [-11.77, -9.18, 12.33], [-2.35, -4.51, 13.02], [-0.78, -1.96, 13.5], [-2.35, -7.01, 13.72], [-2.35, -0.67, 14.17], [-10.2, -3.96, 14.23], [-10.2, -8.67, 14.57], [-10.2, -5.88, 15.16], [-2.35, -3.54, 15.68], [-2.35, -0.75, 16.26], [-2.35, -5.46, 16.61], [-10.2, -8.75, 16.66], [-10.2, -2.41, 17.12], [-11.77, -7.46, 17.33], [-10.2, -4.91, 17.82], [-0.78, -0.2, 18.57], [-2.35, -2.75, 19.05], [-10.2, -7.12, 19.27], [-10.2, -4.04, 19.73], [-2.35, -0.75, 19.78], [-2.35, -5.47, 20.13], [-11.77, -8.25, 20.71], [-0.78, -1.17, 21.23], [-10.2, -3.96, 21.81], [-10.2, -8.67, 22.16], [-2.35, -5.38, 22.22], [-2.35, -2.3, 22.67], [-10.2, -6.67, 22.89], [-11.77, -9.23, 23.37], [-2.36, -4.48, 24.08], [-0.79, -1.93, 24.61], [-2.35, -6.99, 24.83], [-2.35, -0.66, 25.28], [-10.22, -3.95, 25.28], [-10.21, -8.64, 25.66], [-10.21, -5.85, 26.19], [-2.33, -3.52, 26.74], [-2.33, -0.74, 27.51], [-2.38, -5.43, 27.82], [-10.18, -8.61, 27.68], [-10.17, -2.54, 28.16], [-11.77, -7.5, 28.4], [-10.13, -4.83, 28.8], [-2.34, -1.18, 42.75], [-5.47, -7.07, 42.51], [-7.05, -8.24, 39.7], [-3.9, -9.42, 39.9], [-2.34, -1.18, 36.88], [-5.48, -7.06, 36.88], [-7.17, -8.3, 34.04], [-3.92, -9.33, 33.93], [-2.41, -1.16, 31.36], [-5.47, -7.32, 31.37], [-11.75, -8.25, 42.75], [-2.34, -4.71, 42.51], [-3.91, -5.89, 39.7], [-10.18, -7.06, 39.9], [-11.76, -8.24, 36.88], [-2.34, -4.71, 36.88], [-3.95, -5.9, 34.09], [-10.16, -6.82, 33.91], [-11.73, -8.11, 30.97], [-2.15, -4.59, 31.48], [-8.61, -5.89, 42.75], [-8.61, -2.36, 42.51], [-10.19, -3.53, 39.7], [-7.04, -4.71, 39.9], [-8.62, -5.89, 36.88], [-8.62, -2.35, 36.88], [-10.12, -3.4, 34.14], [-7.16, -4.83, 33.76], [-8.57, -5.97, 30.59], [-8.64, -2.22, 31.26], [-5.48, -3.54, 42.75], [-8.61, -9.42, 42.51], [-7.05, -1.18, 39.7], [-3.9, -2.35, 39.9], [-5.48, -3.53, 36.88], [-8.62, -9.42, 36.88], [-7.05, -1.14, 34.01], [-3.97, -2.44, 33.93], [-5.39, -4.03, 30.85], [-5.59, -0.48, 30.87]], "largest_force_eV_per_A": 0.045}, "run_times": ["structure search with the learned potential PET-MAD and D3 (208 atoms): 214 s on 16 vCPUs (Intel Xeon).", "r²SCAN+rVV10 potentials and edges of a bulk crystal in our DFT code (28 atoms): 17 s on 16 vCPUs (Intel Xeon).", "HSE06 band edges of a bulk crystal in our DFT code (28 atoms): 17 s on 60 vCPUs (AMD EPYC).", "r²SCAN+rVV10 relaxation of a slab in our DFT code, 3 runs (40 to 208 atoms): 27 to 943 s each on 16 vCPUs (AMD EPYC, Intel Xeon).", "r²SCAN+rVV10 single point of a slab in our DFT code (208 atoms): 548 s on 60 vCPUs (Intel Xeon).", "r²SCAN+rVV10 single point of a slab in our DFT code, 2 runs (40 to 168 atoms): 36 to 323 s each on 16 vCPUs (AMD EPYC)."]}